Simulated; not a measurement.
{"material": "Fd-3m Gd₂Sn₂O₇(110) on Fm-3m HfO₂(110)", "family": "junctions of semiconductors and insulators", "design": {"substrate": "HfO2 Fm-3m", "film": "Gd2Sn2O7", "fit": 1}, "method": "One abrupt interface between two stoichiometric slabs in vacuum, at 0 K, with the film strained to the substrate. Indices are on the axes of each space group's standard setting. Each crystal was relaxed beforehand in r²SCAN+rVV10 in VASP. The learned potential PET-MAD ranked its faces and endings, and with D3 chose the arrangement, and but for magnetic metals and some other magnets set the film's thinning and inner displacements and each slab's far face, which DFT holds as they are. r²SCAN+rVV10 in our DFT code (PAW, 480 eV, dipole correction) relaxed up to 6 Å on each side of the interface, and the same atoms of each slab alone, for up to three pairs of endings. The values are those of the pair with the highest work of separation less the cost of its two cuts, which is the potential's less what the bare slabs gain in DFT. Band edges are those of the unstrained bulk crystals in HSE06, plus any spin–orbit shift from r²SCAN in VASP, lined up by the atoms' potentials in each slab's middle, and followed to the interface along any field there.", "check_against_measurements": {"summary": "The valence offsets were compared with published measurements on 103 pairs, whatever face was measured, and the conduction offsets on 40, many of them derived from measured gaps. They were 0.91 and 0.93 eV off (root mean square). Half of the valence offsets were within 0.38 eV, but 19 missed by over 1 eV, and the worst by 3.9 eV. Sorted afterwards, those with a face that is said to be made neutral by a partly filled plane, or with a warning of a field, did no better than predicting no change, and those with a gap of over 6 eV were about 1.2 eV off. The work and the dipole are unchecked. About a fifth of the library was added after this comparison: most of its magnets, ordered alloys and semimetals, every crystal of over 24 atoms, and those with Pr, Nd or a noble gas.", "properties": {"valence offset": {"bar": "missed, with a mean error in a change of 0.92 eV, against a bar of 0.35 and 1.76 for predicting no change", "least_change_taken_as_resolved": "0.95 eV"}, "conduction offset": {"bar": "missed, with a mean error in a change of 0.70 eV, against a bar of 0.35 and 1.42 for predicting no change", "least_change_taken_as_resolved": "0.95 eV"}}}, "known_limit": "Where our DFT code holds a lanthanide's 4f shell in the core, it uses pslibrary's PAW files with an added f projector. That projector was set by agreement with VASP, so a repeat in VASP isn't wholly independent. Our DFT code often warns that a k-mesh, which is shifted off Γ, lacks the crystal's symmetry. For 107 bulk crystals with that warning, the HSE06 gaps were within 0.1 eV of VASP's. Its effect on the slabs is untested.", "warnings": ["The 4f electrons of Gd are held in the core, as for a trivalent atom, by pslibrary's PAW files with an added f projector that was set by agreement with VASP.", "Nothing tests how far the two crystals would react in time, or whether this interface could be grown. Other faces, endings or oxygen contents can give very different values."], "caution": "Some of these results are doubtful; see the notes after them.", "substrate": {"formula": "HfO2", "space_group": "Fm-3m", "lattice_lengths_A": [5.038, 5.038, 5.038], "face": "(110)", "cells_in_the_ending": 1, "outer_planes_before_relaxing": "HfO₂, HfO₂ at 1.8 Å", "on_the_relaxed_bare_face": "each element's outermost atom lies at a depth of 0.0 Å for O and 0.3 Å for Hf", "hse06_gap_eV": 5.43, "r2scan_rvv10_gap_without_spin_orbit_coupling_eV": 4.29, "spin_orbit_coupling_included": true, "bare_ionisation_energy_eV": 6.62, "bare_electron_affinity_eV": 1.19}, "film": {"formula": "Gd2Sn2O7", "space_group": "Fd-3m", "lattice_lengths_A": [10.43, 10.43, 10.43], "face": "(110)", "cells_in_the_ending": 1, "outer_planes_before_relaxing": "GdSnO₂, O₂ at 0.6 Å, Gd₂Sn₂O₆ at 2.1 Å (the cut goes through a plane of Gd₂Sn₂O₄, and leaves it partly filled, with GdSnO₂)", "on_the_relaxed_bare_face": "each element's outermost atom lies at a depth of 0.0 Å for O, 0.3 Å for Gd and 0.3 Å for Sn", "note": "The lattice lengths are the unstrained crystal's, and the bare levels the strained film's.", "hse06_gap_eV": 4.56, "r2scan_rvv10_gap_without_spin_orbit_coupling_eV": 3.6, "spin_orbit_coupling_included": true, "bare_ionisation_energy_eV": 7.04, "bare_electron_affinity_eV": 2.48}, "fit": "1 cell of Gd₂Sn₂O₇(110) on 4 of HfO₂(110), with [1-10] along [1-10], in 71.8 Å² and 242 atoms; the film is strained by −3.4% and −3.4% in the plane and +2.8% along its normal", "values": {"valence_offset_eV": -0.74, "conduction_offset_eV": -1.62, "work_of_separation_J_per_m2": 1.92, "shortest_distance_across_A": 2.03, "interface_dipole_eV": -0.32, "alignment": "staggered (type II), with the lower conduction edge in Gd₂Sn₂O₇ and the higher valence edge in HfO₂"}, "standard_errors": {}, "definitions": {"valence_offset_eV": "The film's valence edge less the substrate's.", "conduction_offset_eV": "The film's conduction edge less the substrate's.", "work_of_separation_J_per_m2": "The energy to part the interface into two relaxed slabs, with the film still strained.", "shortest_distance_across_A": "The shortest distance between an atom of the substrate and one of the film.", "interface_dipole_eV": "How far joining raises the film's levels against the substrate's, from where a common vacuum level puts them."}, "search": ["the learned potential PET-MAD, with D3's dispersion, relaxed 32 placings, and has a work of separation of 1.95 J/m² for this one", "HfO₂ ends, before relaxing and in one cell of its face, in HfO₂, HfO₂ at 1.8 Å", "Gd₂Sn₂O₇ ends, before relaxing and in one cell of its face, in GdSnO₂, O₂ at 0.6 Å, Gd₂Sn₂O₆ at 2.1 Å (the cut goes through a plane of Gd₂Sn₂O₄, and leaves it partly filled, with GdSnO₂)", "the potential has no spin, and was given Y in place of Gd"], "other_endings": [], "bonding": "shortest distance across 2.03 Å (Sn–O, the film's atom first); contacts within 1.17 times their covalent radii and 0.7 Å of both atoms' shortest: Sn–O 2.8 per nm² at 2.03–2.35 Å, O–Hf 5.6 per nm² at 2.13–2.49 Å, Gd–O 2.8 per nm² at 2.26–2.27 Å", "structure": {"cell_A": [[7.125, 0.0, 0.0], [0.0, 10.076, 0.0], [0.0, 0.0, 51.84]], "symbols": "Hf O O Hf O O Hf O O Hf O O Hf O O Hf O O Hf O O Hf O O Hf O O Hf O O Hf O O Hf O O Hf O O Hf O O Hf O O Hf O O Hf O O Hf O O Hf O O Hf O O Hf O O Hf O O Hf O O Hf O O Hf O O Hf O O Hf O O Hf O O Hf O O Hf O O Hf O O Hf O O Hf O O Hf O O Hf O O Hf O O Hf O O Hf O O Hf O O Hf O O Hf O O Hf O O Hf O O Hf O O O O Gd Sn O O Gd Gd Sn Sn O O O O O O O O O O Gd Gd Sn Sn O O O O Gd Gd Sn Sn O O O O O O O O O O Gd Gd Sn Sn O O O O Gd Gd Sn Sn O O O O O O O O O O Gd Gd Sn Sn O O O O Gd Gd Sn Sn O O O O O O O O O O Gd Gd Sn Sn O O O O Gd Gd Sn Sn O O O O O O O O Gd Sn O O", "substrate_atoms": 132, "positions_from_the_learned_potential_A": [[3.56, 10.07, 6.79], [1.78, 1.21, 6.53], [1.78, 3.82, 6.53], [1.78, 2.52, 8.18], [3.56, 3.76, 8.36], [0.0, 1.26, 8.36], [7.12, 0.0, 10.21], [1.78, 1.26, 10.14], [1.78, 3.78, 10.14], [1.78, 2.52, 11.92], [0.0, 3.78, 11.92], [3.56, 1.26, 11.92], [0.0, 0.0, 13.7], [1.78, 1.26, 13.7], [1.78, 3.78, 13.7], [1.78, 2.52, 15.48], [0.0, 3.78, 15.48], [0.0, 1.26, 15.48], [0.0, 0.0, 17.27], [1.78, 1.26, 17.27], [1.78, 3.78, 17.27], [1.78, 2.52, 19.05], [0.0, 3.78, 19.05], [0.0, 1.26, 19.05], [7.12, 0.02, 20.79], [1.78, 1.05, 20.77], [1.78, 3.58, 20.9], [1.78, 2.6, 22.9], [7.1, 3.96, 22.68], [0.02, 1.47, 22.65], [0.01, 0.04, 24.3], [1.78, 1.16, 24.51], [1.78, 3.85, 24.5], [3.56, 5.03, 6.79], [1.78, 6.25, 6.53], [1.78, 8.86, 6.53], [1.78, 7.55, 8.18], [3.56, 8.8, 8.36], [0.0, 6.3, 8.36], [7.12, 5.04, 10.21], [1.78, 6.3, 10.14], [1.78, 8.82, 10.14], [1.78, 7.56, 11.92], [0.0, 8.82, 11.92], [3.56, 6.3, 11.92], [0.0, 5.04, 13.7], [1.78, 6.3, 13.7], [1.78, 8.82, 13.7], [1.78, 7.56, 15.48], [0.0, 8.82, 15.48], [0.0, 6.3, 15.48], [0.0, 5.04, 17.27], [1.78, 6.3, 17.27], [1.78, 8.82, 17.27], [1.78, 7.56, 19.05], [0.0, 8.82, 19.05], [0.0, 6.3, 19.05], [0.0, 4.96, 20.8], [1.78, 6.1, 20.81], [1.78, 8.62, 20.85], [1.78, 7.59, 22.63], [7.08, 8.98, 22.59], [0.04, 6.45, 22.65], [7.11, 5.15, 24.32], [1.78, 6.28, 24.49], [1.78, 8.76, 24.31], [0.0, 10.07, 6.79], [5.34, 1.21, 6.53], [5.34, 3.82, 6.53], [5.35, 2.52, 8.18], [0.0, 3.76, 8.36], [3.56, 1.26, 8.36], [3.56, 0.0, 10.21], [5.34, 1.26, 10.14], [5.34, 3.78, 10.14], [5.34, 2.52, 11.92], [3.56, 3.78, 11.92], [7.12, 1.26, 11.92], [3.56, 0.0, 13.7], [5.34, 1.26, 13.7], [5.34, 3.78, 13.7], [5.34, 2.52, 15.48], [3.56, 3.78, 15.48], [3.56, 1.26, 15.48], [3.56, 0.0, 17.27], [5.34, 1.26, 17.27], [5.34, 3.78, 17.27], [5.34, 2.52, 19.05], [3.56, 3.78, 19.05], [3.56, 1.26, 19.05], [3.56, 0.02, 20.79], [5.34, 1.07, 20.81], [5.34, 3.59, 20.87], [5.34, 2.59, 22.9], [3.59, 3.96, 22.68], [3.54, 1.47, 22.65], [3.55, 0.03, 24.3], [5.34, 1.14, 24.46], [5.34, 3.85, 24.55], [0.0, 5.03, 6.79], [5.34, 6.25, 6.53], [5.34, 8.86, 6.53], [5.35, 7.55, 8.18], [0.0, 8.8, 8.36], [3.56, 6.3, 8.36], [3.56, 5.04, 10.21], [5.34, 6.3, 10.14], [5.34, 8.82, 10.14], [5.34, 7.56, 11.92], [3.56, 8.82, 11.92], [7.12, 6.3, 11.92], [3.56, 5.04, 13.7], [5.34, 6.3, 13.7], [5.34, 8.82, 13.7], [5.34, 7.56, 15.48], [3.56, 8.82, 15.48], [3.56, 6.3, 15.48], [3.56, 5.04, 17.27], [5.34, 6.3, 17.27], [5.34, 8.82, 17.27], [5.34, 7.56, 19.05], [3.56, 8.82, 19.05], [3.56, 6.3, 19.05], [3.56, 4.96, 20.8], [5.34, 6.12, 20.87], [5.34, 8.64, 20.8], [5.34, 7.58, 22.59], [3.6, 8.98, 22.59], [3.52, 6.45, 22.65], [3.58, 5.15, 24.32], [5.34, 6.31, 24.35], [5.34, 8.72, 24.36], [3.66, 8.94, 45.31], [7.03, 8.94, 45.31], [1.78, 7.56, 45.02], [5.34, 7.83, 45.04], [6.79, 6.37, 44.87], [3.9, 6.37, 44.87], [0.02, 0.04, 43.25], [3.54, 0.04, 43.25], [7.03, 5.1, 43.3], [3.65, 5.1, 43.3], [1.78, 8.59, 43.19], [5.34, 1.18, 43.13], [5.34, 4.08, 43.43], [1.78, 5.41, 43.85], [5.34, 8.46, 43.16], [1.78, 1.46, 43.3], [6.94, 6.33, 41.7], [0.25, 3.82, 41.75], [3.32, 3.82, 41.75], [3.74, 6.33, 41.7], [5.34, 2.49, 41.44], [1.78, 7.7, 41.22], [5.34, 7.57, 41.36], [1.78, 2.52, 41.51], [3.82, 8.84, 41.05], [3.3, 1.29, 41.05], [0.26, 1.29, 41.05], [6.87, 8.84, 41.05], [3.56, 5.06, 39.49], [7.12, 5.06, 39.49], [3.56, 0.03, 39.49], [0.0, 0.03, 39.49], [5.34, 3.77, 39.49], [1.78, 6.36, 39.49], [1.78, 9.18, 39.49], [5.34, 0.95, 39.49], [1.78, 3.42, 39.49], [5.34, 6.71, 39.49], [3.3, 1.27, 37.88], [3.82, 8.86, 37.89], [6.87, 8.86, 37.89], [0.26, 1.27, 37.88], [1.78, 7.58, 37.6], [5.34, 2.54, 37.6], [1.78, 2.54, 37.6], [5.34, 7.58, 37.6], [0.26, 3.82, 37.31], [6.87, 6.31, 37.31], [3.82, 6.31, 37.31], [3.3, 3.82, 37.31], [0.0, 0.02, 35.7], [3.56, 0.02, 35.7], [0.0, 5.06, 35.7], [3.56, 5.06, 35.7], [1.78, 8.8, 35.7], [5.34, 1.32, 35.7], [5.34, 4.14, 35.7], [1.78, 5.99, 35.7], [5.34, 8.45, 35.7], [1.78, 1.67, 35.7], [6.87, 6.31, 34.09], [0.26, 3.82, 34.1], [3.31, 3.82, 34.1], [3.82, 6.31, 34.09], [5.34, 2.55, 33.81], [1.78, 7.58, 33.81], [5.34, 7.58, 33.81], [1.78, 2.55, 33.81], [3.82, 8.86, 33.52], [3.3, 1.27, 33.52], [0.26, 1.27, 33.52], [6.87, 8.86, 33.52], [3.54, 5.0, 31.95], [0.02, 5.0, 31.95], [3.58, 0.05, 31.94], [7.11, 0.05, 31.94], [5.34, 3.76, 31.93], [1.78, 6.33, 31.98], [1.78, 9.2, 31.96], [5.34, 0.96, 31.96], [1.78, 3.4, 31.88], [5.34, 6.68, 31.88], [3.3, 1.3, 30.39], [3.85, 8.85, 30.37], [6.84, 8.85, 30.37], [0.26, 1.31, 30.39], [1.78, 7.71, 30.24], [5.34, 2.5, 29.98], [1.78, 2.52, 29.89], [5.34, 7.55, 30.02], [0.23, 3.82, 29.68], [7.0, 6.36, 29.69], [3.69, 6.36, 29.69], [3.34, 3.81, 29.68], [0.03, 0.01, 28.28], [3.53, 0.01, 28.28], [7.07, 5.11, 28.13], [3.61, 5.11, 28.13], [1.78, 8.56, 28.28], [5.34, 1.15, 28.34], [5.34, 4.17, 27.98], [1.78, 5.15, 27.45], [5.34, 8.3, 28.13], [1.78, 1.44, 28.15], [6.85, 6.31, 26.45], [3.83, 6.31, 26.45], [1.78, 7.66, 26.26], [5.34, 7.77, 26.16], [3.63, 9.18, 26.2], [7.06, 9.18, 26.2]], "relaxed_positions_A": [[3.56, 10.07, 6.79], [1.78, 1.21, 6.53], [1.78, 3.82, 6.53], [1.78, 2.52, 8.18], [3.56, 3.76, 8.36], [0.0, 1.26, 8.36], [7.12, 0.0, 10.21], [1.78, 1.26, 10.14], [1.78, 3.78, 10.14], [1.78, 2.52, 11.92], [0.0, 3.78, 11.92], [3.56, 1.26, 11.92], [0.0, 0.0, 13.7], [1.78, 1.26, 13.7], [1.78, 3.78, 13.7], [1.78, 2.52, 15.48], [0.0, 3.78, 15.48], [0.0, 1.26, 15.48], [0.0, 0.0, 17.27], [1.78, 1.26, 17.27], [1.78, 3.78, 17.27], [1.78, 2.52, 19.05], [0.0, 3.78, 19.05], [0.0, 1.26, 19.05], [7.12, 0.01, 20.79], [1.78, 1.05, 20.77], [1.78, 3.58, 20.9], [1.78, 2.59, 22.9], [7.1, 3.94, 22.68], [0.03, 1.45, 22.64], [0.01, 0.02, 24.29], [1.78, 1.14, 24.5], [1.78, 3.83, 24.52], [3.56, 5.03, 6.79], [1.78, 6.25, 6.53], [1.78, 8.86, 6.53], [1.78, 7.55, 8.18], [3.56, 8.8, 8.36], [0.0, 6.3, 8.36], [7.12, 5.04, 10.21], [1.78, 6.3, 10.14], [1.78, 8.82, 10.14], [1.78, 7.56, 11.92], [0.0, 8.82, 11.92], [3.56, 6.3, 11.92], [0.0, 5.04, 13.7], [1.78, 6.3, 13.7], [1.78, 8.82, 13.7], [1.78, 7.56, 15.48], [0.0, 8.82, 15.48], [0.0, 6.3, 15.48], [0.0, 5.04, 17.27], [1.78, 6.3, 17.27], [1.78, 8.82, 17.27], [1.78, 7.56, 19.05], [0.0, 8.82, 19.05], [0.0, 6.3, 19.05], [0.01, 4.96, 20.8], [1.78, 6.1, 20.82], [1.78, 8.62, 20.85], [1.78, 7.57, 22.63], [7.07, 8.97, 22.59], [0.03, 6.43, 22.65], [7.1, 5.12, 24.31], [1.78, 6.25, 24.49], [1.78, 8.75, 24.32], [0.0, 10.07, 6.79], [5.34, 1.21, 6.53], [5.34, 3.82, 6.53], [5.35, 2.52, 8.18], [0.0, 3.76, 8.36], [3.56, 1.26, 8.36], [3.56, 0.0, 10.21], [5.34, 1.26, 10.14], [5.34, 3.78, 10.14], [5.34, 2.52, 11.92], [3.56, 3.78, 11.92], [7.12, 1.26, 11.92], [3.56, 0.0, 13.7], [5.34, 1.26, 13.7], [5.34, 3.78, 13.7], [5.34, 2.52, 15.48], [3.56, 3.78, 15.48], [3.56, 1.26, 15.48], [3.56, 0.0, 17.27], [5.34, 1.26, 17.27], [5.34, 3.78, 17.27], [5.34, 2.52, 19.05], [3.56, 3.78, 19.05], [3.56, 1.26, 19.05], [3.56, 0.01, 20.79], [5.34, 1.07, 20.83], [5.34, 3.59, 20.87], [5.34, 2.57, 22.86], [3.59, 3.94, 22.68], [3.53, 1.45, 22.64], [3.55, 0.02, 24.29], [5.34, 1.12, 24.42], [5.34, 3.83, 24.54], [0.0, 5.03, 6.79], [5.34, 6.25, 6.53], [5.34, 8.86, 6.53], [5.35, 7.55, 8.18], [0.0, 8.8, 8.36], [3.56, 6.3, 8.36], [3.56, 5.04, 10.21], [5.34, 6.3, 10.14], [5.34, 8.82, 10.14], [5.34, 7.56, 11.92], [3.56, 8.82, 11.92], [7.12, 6.3, 11.92], [3.56, 5.04, 13.7], [5.34, 6.3, 13.7], [5.34, 8.82, 13.7], [5.34, 7.56, 15.48], [3.56, 8.82, 15.48], [3.56, 6.3, 15.48], [3.56, 5.04, 17.27], [5.34, 6.3, 17.27], [5.34, 8.82, 17.27], [5.34, 7.56, 19.05], [3.56, 8.82, 19.05], [3.56, 6.3, 19.05], [3.56, 4.96, 20.8], [5.34, 6.11, 20.88], [5.34, 8.63, 20.8], [5.34, 7.57, 22.59], [3.61, 8.97, 22.59], [3.53, 6.43, 22.65], [3.58, 5.12, 24.31], [5.34, 6.29, 24.36], [5.34, 8.7, 24.38], [3.66, 8.99, 45.4], [7.03, 8.99, 45.4], [1.78, 7.61, 45.11], [5.34, 7.88, 45.12], [6.79, 6.41, 44.96], [3.9, 6.41, 44.96], [0.02, 0.08, 43.33], [3.54, 0.08, 43.33], [7.03, 5.15, 43.39], [3.65, 5.15, 43.39], [1.78, 8.64, 43.28], [5.34, 1.23, 43.22], [5.34, 4.13, 43.51], [1.78, 5.46, 43.94], [5.34, 8.51, 43.24], [1.78, 1.51, 43.38], [6.94, 6.38, 41.78], [0.24, 3.86, 41.84], [3.32, 3.86, 41.84], [3.74, 6.38, 41.78], [5.34, 2.53, 41.52], [1.78, 7.74, 41.31], [5.34, 7.62, 41.45], [1.78, 2.56, 41.59], [3.82, 8.88, 41.13], [3.3, 1.34, 41.13], [0.26, 1.34, 41.13], [6.87, 8.88, 41.13], [3.56, 5.11, 39.58], [7.12, 5.11, 39.58], [3.56, 0.07, 39.58], [-0.0, 0.07, 39.58], [5.34, 3.81, 39.58], [1.78, 6.4, 39.58], [1.78, 9.22, 39.58], [5.34, 0.99, 39.58], [1.78, 3.46, 39.58], [5.34, 6.76, 39.58], [3.3, 1.31, 37.97], [3.82, 8.91, 37.97], [6.87, 8.9, 37.97], [0.26, 1.31, 37.97], [1.78, 7.63, 37.69], [5.34, 2.59, 37.68], [1.78, 2.59, 37.68], [5.34, 7.63, 37.68], [0.26, 3.87, 37.4], [6.87, 6.35, 37.4], [3.82, 6.35, 37.4], [3.3, 3.86, 37.39], [0.0, 0.07, 35.79], [3.56, 0.07, 35.79], [-0.0, 5.11, 35.79], [3.56, 5.11, 35.79], [1.78, 8.85, 35.79], [5.34, 1.37, 35.79], [5.34, 4.19, 35.79], [1.78, 6.03, 35.79], [5.34, 8.5, 35.79], [1.78, 1.72, 35.79], [6.87, 6.35, 34.18], [0.26, 3.87, 34.18], [3.3, 3.86, 34.18], [3.82, 6.35, 34.18], [5.34, 2.59, 33.9], [1.78, 7.63, 33.89], [5.34, 7.63, 33.89], [1.78, 2.59, 33.89], [3.82, 8.9, 33.61], [3.3, 1.31, 33.61], [0.26, 1.31, 33.61], [6.87, 8.9, 33.6], [3.55, 5.05, 32.0], [0.02, 5.05, 32.0], [3.58, 0.1, 32.02], [7.11, 0.1, 32.02], [5.34, 3.79, 31.99], [1.78, 6.38, 32.05], [1.78, 9.26, 32.03], [5.34, 0.99, 32.03], [1.78, 3.44, 31.95], [5.34, 6.74, 31.95], [3.3, 1.35, 30.47], [3.86, 8.91, 30.43], [6.83, 8.91, 30.43], [0.26, 1.35, 30.47], [1.78, 7.75, 30.29], [5.34, 2.55, 30.02], [1.78, 2.56, 29.97], [5.34, 7.6, 30.08], [0.25, 3.87, 29.73], [6.97, 6.39, 29.76], [3.71, 6.39, 29.76], [3.32, 3.87, 29.73], [0.03, 0.05, 28.3], [3.53, 0.05, 28.3], [7.07, 5.16, 28.19], [3.62, 5.16, 28.19], [1.78, 8.6, 28.31], [5.34, 1.23, 28.33], [5.34, 4.21, 28.06], [1.78, 5.29, 27.54], [5.34, 8.31, 28.17], [1.78, 1.51, 28.21], [6.83, 6.31, 26.48], [3.86, 6.31, 26.48], [1.78, 7.64, 26.28], [5.34, 7.78, 26.19], [3.64, 9.19, 26.21], [7.05, 9.19, 26.21]], "largest_force_eV_per_A": 0.024}, "notes_on_the_results": {"warnings": ["In the slab of Gd₂Sn₂O₇, the elements' potentials have shifted from the bulk's by amounts that differ by 0.34 eV, and their mean places its edges.", "Gd₂Sn₂O₇'s bare levels, and so the dipole, are those of its partly filled plane, and may be far from a real surface's. So may the line-up, where the crystals hardly bond."]}, "run_times": ["structure search with the learned potential PET-MAD and D3 (242 atoms): 818 s on 16 vCPUs (AMD EPYC).", "r²SCAN+rVV10 potentials and edges of a bulk crystal in our DFT code (3 atoms): 7 s on 16 vCPUs (Intel Xeon).", "HSE06 band edges of a bulk crystal in our DFT code (3 atoms): 8 s on 16 vCPUs (Intel Xeon).", "r²SCAN+rVV10 potentials and edges of a bulk crystal in our DFT code (22 atoms): 8 s on 16 vCPUs (AMD EPYC).", "HSE06 band edges of a bulk crystal in our DFT code (22 atoms): 67 s on 60 vCPUs (AMD EPYC).", "r²SCAN+rVV10 relaxation of a slab in our DFT code, 3 runs (110 to 242 atoms): 1,355 to 4,480 s each on 16 vCPUs (Intel Xeon).", "r²SCAN+rVV10 single point of a slab in our DFT code, 2 runs (110 to 242 atoms): 239 to 3,834 s each on 16 vCPUs (Intel Xeon).", "r²SCAN+rVV10 relaxation of a slab in our DFT code (132 atoms): 115 s on 16 vCPUs (Intel Xeon).", "r²SCAN+rVV10 single point of a slab in our DFT code (132 atoms): 118 s on 16 vCPUs (Intel Xeon)."]}